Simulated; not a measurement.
{"property": "segregation of a dopant, solute or vacancy to a planar fault", "host": "GaAs", "host_structure": "zinc-blende", "fault": "coherent twin boundary on (1 1 1)", "guest": "P on a site of As, neutral", "series": ["Guests on sites of As at the coherent twin boundary on (1 1 1) in zinc-blende GaAs"], "definition": "A segregation energy is that of the cell with the guest at a site, less that with it at the reference, 7.8 Å from the fault's middle. A negative one means that the fault binds the guest. The twin is a rotated one, which keeps the crystal's polarity. The record is for this charge alone, which needn't be the stable one.", "method": "r²SCAN in VASP 6.6.1, with plane waves and PAW, in a fixed periodic cell of 240 sites, in which the faults lie 16 Å apart and the guest 13.9 Å from its images. The learned potential PET-MAD, which knows no charge, relaxed 20 starts, with the guest or its neighbours pushed off each site. r²SCAN relaxed every atom, from each ideal site, shaken and without symmetry. It took the PAW files As, Ga and P, and our own optimiser moved the atoms. Any Bader charges are critic2's, on VASP's grid, and any moments are within the PAW spheres. The plane waves had a cutoff of 350 eV, with Gaussian smearing of 0.01 eV, and energies are taken to zero width. The k-mesh was 2×2×1, shifted off Γ. Each final structure was run with and without spin, unless it had closed shells and a gap of over 0.4 eV, and the lower state kept. HSE06 and PBEsol repeated the main sites as single points on r²SCAN's structures, at 350 and 350 eV. The structures were scaled by 1.002 for PBEsol, which brings the pure host to that functional's own volume. HSE06 began from r²SCAN's spin, at the one k-point (¼, ¼, ¼) and with a coarser grid for the orbitals, and its energies add r²SCAN's change from those to its own mesh and grid. There is no spin–orbit coupling, and no vibration or temperature. Neighbours are listed out to 3.00 Å, or to 1.22 times the nearest one's distance if that is more. The clean fault's and the perfect crystal's values are from smaller cells, with their own meshes and cutoffs.", "known_errors": "No segregation energy has been checked against a measurement. Wider or longer cells moved ten guests' energies by 0.003 eV (3%) on average, and at most by 0.019. A search with about three times the starts, and harder shakes, changed one of 32 cases drawn at random by over 0.01 eV: an interstitial H, by 0.08. None of those guests had a lone pair. Any checks and tests that are quoted were made in another program, our DFT code, on like cells. On 33 cases in semiconductors, the two programs' segregation energies differed on average by 0.005 eV (2%) in r²SCAN and 0.004 (2%) in HSE06, and at most by 0.04 of 1.5 eV.", "segregation_energy_on_the_site_nearest_the_fault's_middle_eV": {"r2SCAN": 0.008, "HSE06": 0.006, "PBEsol": 0.006}, "agreement": "Every method is within 0.01 of zero.", "lowest_site_near_the_fault": {"height_ang": -2.06, "segregation_energy_eV": {"r2SCAN": 0.0, "HSE06": 0.0, "PBEsol": -0.001}}, "sites": [{"height_ang": 1.23, "segregation_energy_eV": {"r2SCAN": 0.008, "HSE06": 0.006, "PBEsol": 0.006}, "r2SCAN": {"without_the_guest": {"stacking": "hexagonal", "neighbours_ang": "3 Ga at 2.456, 1 Ga at 2.469"}, "neighbours_ang": "3 Ga at 2.394, 1 Ga at 2.405", "move_off_the_site_ang": 0.0, "bader_charge_e": -0.8, "gap_on_a_mesh_that_misses_the_band_edges_eV": 1.79}}, {"height_ang": -2.06, "segregation_energy_eV": {"r2SCAN": 0.0, "HSE06": 0.0, "PBEsol": -0.001}, "r2SCAN": {"without_the_guest": {"stacking": "cubic", "neighbours_ang": "4 Ga at 2.457"}, "neighbours_ang": "4 Ga at 2.394", "move_off_the_site_ang": 0.0, "bader_charge_e": -0.8, "gap_on_a_mesh_that_misses_the_band_edges_eV": 1.79}}, {"height_ang": 4.51, "segregation_energy_eV": {"r2SCAN": 0.0, "HSE06": 0.0, "PBEsol": -0.001}, "r2SCAN": {"without_the_guest": {"stacking": "cubic", "neighbours_ang": "4 Ga at 2.455"}, "neighbours_ang": "4 Ga at 2.393", "move_off_the_site_ang": 0.0, "bader_charge_e": -0.8, "gap_on_a_mesh_that_misses_the_band_edges_eV": 1.79}}, {"height_ang": -5.33, "segregation_energy_eV": {"r2SCAN": 0.0}, "r2SCAN": {"without_the_guest": {"stacking": "cubic", "neighbours_ang": "4 Ga at 2.456"}, "neighbours_ang": "4 Ga at 2.393", "move_off_the_site_ang": 0.0, "bader_charge_e": -0.8, "gap_on_a_mesh_that_misses_the_band_edges_eV": 1.79}}, {"height_ang": 7.78, "role": "the reference", "stands_at_eV": 0.0, "r2SCAN": {"without_the_guest": {"stacking": "cubic", "neighbours_ang": "4 Ga at 2.456"}, "neighbours_ang": "4 Ga at 2.393", "move_off_the_site_ang": 0.0, "bader_charge_e": -0.8, "gap_on_a_mesh_that_misses_the_band_edges_eV": 1.79}}], "change_in_the_fault's_energy_for_each_percent_of_those_sites_mJ_per_m2": {"about": "It's an estimate for dilute guests spread at random, with no segregation. One part sums the energies on the 3 atomic planes of As nearest the fault, and is uncertain by about 0.2, from the reference alone. The other is from the fault's own stress, as each per cent changes the lattice by −0.036%, taken as alike along all axes.", "r2SCAN": 0.0, "its_parts": {"from_the_sites": 0.1, "from_the_lattice": -0.1}}, "relaxation_volume_at_the_reference_from_the_cell's_pressure_r2SCAN_ang3": -5.0, "clean_fault_r2SCAN": {"energy_mJ_per_m2": 24.1, "expansion_along_the_normal_ang": 0.014, "volume_for_each_site_ang3": 22.83}, "perfect_crystal_r2SCAN": {"space_group": "F-43m (216)", "unstrained_cell_to_which_the_indices_refer": {"a_ang": 5.672, "b_ang": 5.672, "c_ang": 5.672, "alpha": 90.0, "beta": 90.0, "gamma": 90.0}, "bulk_modulus_at_fixed_shape_and_sites_GPa": 74, "unstrained_gap_on_its_own_denser_mesh_eV": 0.98}, "structures_r2SCAN": {"about": "The atoms are those nearest the guest, in Å from it, with z along the fault's normal.", "cell_ang": [[12.032, -6.947, 0.0], [0.0, 13.893, 0.0], [0.0, 0.0, 32.775]], "at_a_height_of_1.23_ang": ["P 0.000 0.000 0.000", "Ga 1.954 1.127 0.798", "Ga 0.001 -2.256 0.799", "Ga -1.954 1.128 0.800", "Ga 0.002 0.000 -2.405", "As 1.997 1.153 3.257", "As -1.996 1.152 3.259", "As -1.996 -3.457 0.001", "As 0.001 -2.305 3.259", "As -3.992 -0.002 0.001", "As 1.996 3.458 0.000", "As -1.995 3.459 0.001", "As 3.994 -0.002 0.001", "As 1.998 -3.458 0.001", "As -1.995 1.152 -3.276", "As 1.998 1.152 -3.276", "As 0.002 -2.306 -3.276"], "at_the_reference": ["P 0.000 0.000 0.000", "Ga -0.001 -0.001 -2.391", "Ga 1.954 1.128 0.797", "Ga -0.001 -2.257 0.798", "Ga -1.955 1.128 0.798", "As -1.996 -1.152 -3.257", "As 1.996 -1.152 -3.257", "As 0.000 2.304 -3.257", "As 1.995 1.152 3.258", "As -0.001 -2.306 3.259", "As -1.997 1.152 3.259", "As -1.997 3.457 0.001", "As 1.996 3.458 0.001", "As 3.993 0.000 0.001", "As 1.996 -3.458 0.001", "As -3.993 0.000 0.001", "As -1.997 -3.459 0.001"]}, "run_times": ["r²SCAN relaxation of the perfect crystal, in VASP (2 atoms): 119 s on 16 vCPUs (AMD EPYC).", "r²SCAN relaxation of a fault, with single points of it and of the perfect crystal, in VASP (20 atoms): 1,407 s on 32 vCPUs (AMD EPYC).", "a search of a guest's sites and forms on the learned potential PET-MAD (240 atoms): 102 s on 16 vCPUs (AMD EPYC).", "r²SCAN runs of the wide cell without a guest, in VASP, 2 runs (240 atoms): 1,090 to 3,618 s each on 32 vCPUs (AMD EPYC).", "r²SCAN relaxation and single point of a guest at one site, in VASP, 5 runs (240 atoms): 1,688 to 2,662 s each on 32 vCPUs (AMD EPYC, Intel Xeon).", "HSE06 single points on r²SCAN's structures, in VASP, 4 runs (240 atoms): 5,427 to 6,834 s each on 32 vCPUs (AMD EPYC).", "PBEsol search for the perfect crystal's volume, in VASP (2 atoms): 22 s on 16 vCPUs (Intel Xeon).", "PBEsol single points on r²SCAN's structures, in VASP, 4 runs (240 atoms): 331 to 659 s each on 32 vCPUs (AMD EPYC)."]}